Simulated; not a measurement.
{"formula": "La5SiBi2", "space_group": "Pnma", "property": "Bader charges", "method": {"name": "r²SCAN+rVV10, with Bader's analysis of the density", "program": "our DFT code", "known_error": "In our tests on over 100 crystals, our DFT code's and VASP's mean charges of an element differed by 0.01 e in the median, and by about 0.3 e at most, in perchlorates, where our DFT code's match a calculation with all the electrons."}, "notes": ["Sites are numbered by element in the order of the structure's list, and are given only where an element's atoms differ by 0.05 e or more.", "A Bader charge is not an oxidation state: in a salt it's usually smaller, and in an alloy it also counts how the atoms share the space.", "Our own script averages the atoms' charges, and gives any maximum of the density on a bond between two like atoms of a non-metal or metalloid to those atoms.", "Electrons between the atoms, as in an electride, count as an atom's unless the density has a maximum there.", "The values leave out spin–orbit coupling.", "The remaining notes are on the crystal's structure and ground state.", "r²SCAN+rVV10 can give a metal moments that are too large, or that the real one lacks, and can choose the wrong order."], "caution": "The crystal's structure or ground state is in some doubt; see the notes after the results.", "structure": {"cell": {"a": 12.775, "b": 9.682, "c": 8.436}, "sites": [["La", "4c", 0.0004, 0.25, 0.0359], ["La", "4c", 0.2035, 0.25, 0.6342], ["La", "4c", 0.2894, 0.25, 0.1568], ["La", "8d", 0.0601, 0.5473, 0.3163], ["Si", "4c", 0.022, 0.25, 0.4086], ["Bi", "8d", 0.1749, 0.0075, 0.927]], "relaxed_in": "r²SCAN+rVV10", "starting_structure": "a guess, made by putting other elements into another crystal's structure, and relaxing or resizing it with learned potentials"}, "values": {"mean_charges_e": {"La": 1.09, "Si": -2.03, "Bi": -1.71}, "charges_of_unlike_sites_e": {"La1": 1.01, "La2": 1.16, "La3": 1.29, "La4": 1.0}, "mean_basin_volumes_Å3": {"La": 27.8, "Si": 34.8, "Bi": 43.5}}, "ground_state": {"method": "r²SCAN+rVV10", "program": "our DFT code", "energy_above_hull_meV_per_atom": 0, "magnetic_order": "antiferromagnetic", "kind_of_order_is_decided_in_this_method": false}, "notes_on_the_results": {"notes": ["The remaining notes are on the crystal's structure and ground state.", "The magnetic order is undecided, since the lowest states are too close to rank with confidence."]}, "run_times": {"this_property": ["Our DFT code, r²SCAN+rVV10 single point with Bader charges (32 atoms, 90 k-points, spin-polarised): 9.2 min on 16 vCPUs (Intel Xeon)."]}}